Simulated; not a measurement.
{"material": "Pnma TiSi(110) on P-4m2 CdZnTe₂(112) [zincblende (110)]", "family": "metals on semiconductors and insulators", "design": {"substrate": "CdZnTe2", "film": "TiSi", "fit": 1}, "method": "One abrupt interface between two stoichiometric slabs in vacuum, at 0 K, with the film strained to the substrate. Indices are on the axes of each space group's standard setting. Each crystal was relaxed beforehand in r²SCAN+rVV10 in VASP. The learned potential PET-MAD ranked its faces and endings, and with D3 chose the arrangement, and but for magnetic metals and some other magnets set the film's thinning and inner displacements and each slab's far face, which DFT holds as they are. r²SCAN+rVV10 in our DFT code (PAW, 480 eV, dipole correction) relaxed up to 6 Å on each side of the interface, and the same atoms of each slab alone, for up to three pairs of endings. The values are those of the pair with the highest work of separation less the cost of its two cuts, which is the potential's less what the bare slabs gain in DFT. Band edges are those of the unstrained bulk crystals in HSE06, plus any spin–orbit shift from r²SCAN in VASP, lined up by the atoms' potentials in each slab's middle, and followed to the interface along any field there.", "check_against_measurements": {"summary": "The barriers were compared with published measurements on 249 pairs, whatever face was measured and with a pair's two barriers related by its measured gap, and were 0.45 eV off for electrons and 0.53 for holes (root mean square), with the largest misses on wide gaps. Their differences between two substrates under one metal beat predicting none, though for electrons only narrowly without the gaps of over 5 eV, but those between two metals on one substrate didn't: they were 0.44 eV off against 0.38, though 70% of those measured at 0.2 eV or more had the right sign. The works were compared with those of 62 pairs, mostly from liquid drops on ceramics or glass and then raised by 28% (the median by which the solid metals' calculated surface energies exceed their liquids' measured surface tensions), and were 0.76 J/m² too high on average, most of all on nitrides, SiC and diamond, and their differences were worse than predicting none (1.04 against 0.54 J/m²). The dipole is unchecked. Where two metals' barriers were calculated to differ by 0.65 eV or more, the measured difference was typically a third of that, so a ranking of metals is the calculation's, and may not hold in real contacts. The 25 electron barriers that were calculated at 0.6 eV or less, with 1.5 eV or more for holes, were 0.5 eV too low on average. About a fifth of the library was added after this comparison: most of its magnets, ordered alloys and semimetals, every crystal of over 24 atoms, and those with Pr, Nd or a noble gas. Eleven electron barriers with those metals, seven of them Cr's, were then 0.77 eV off, or 0.43 without Cr on BN, which was 2.2 eV too low. Three more were stopped unfinished.", "properties": {"electron barrier": {"bar": "missed, with an error in a change of substrate of 0.63 eV, against a bar of 0.40 and 1.31 for predicting no change", "least_change_taken_as_resolved": "0.65 eV"}, "hole barrier": {"bar": "missed, with an error in a change of substrate of 0.80 eV, against a bar of 0.40 and 1.71 for predicting no change", "least_change_taken_as_resolved": "0.8 eV"}}, "failed": {"a barrier's change between two metals on one substrate": "an error of 0.44 eV, against a bar of 0.40 and 0.38 for predicting no change", "work of separation": "an error in a change of 1.04 J/m², against a bar of 0.45 and 0.54 for predicting no change"}}, "known_limit": "Against measurements of liquid metals on crystals with a gap, this method's works of separation did worse than predicting no change. They are those of ideal, clean faces, and can be many times the measured ones, above all on diamond, SiC and nitrides.", "warnings": ["CdZnTe₂ is a small ordered cell, which stands for a crystal whose mixed atoms are usually disordered. Its gap and band edges may differ from a random one's by a few tenths of an eV.", "Nothing tests how far the two crystals would react in time, or whether this interface could be grown. Other faces, endings or oxygen contents can give very different values."], "caution": "Some of these results are doubtful; see the notes after them.", "substrate": {"formula": "CdZnTe2", "space_group": "P-4m2", "lattice_lengths_A": [4.431, 4.431, 6.381], "face": "(112)", "cells_in_the_ending": 1, "outer_planes_before_relaxing": "CdZnTe₂, CdZnTe₂ at 2.3 Å", "on_the_relaxed_bare_face": "each element's outermost atom lies at a depth of 0.0 Å for Te, 0.9 Å for Cd and 0.9 Å for Zn", "hse06_gap_eV": 1.53, "r2scan_rvv10_gap_without_spin_orbit_coupling_eV": 1.36, "spin_orbit_coupling_included": true, "bare_ionisation_energy_eV": 5.37, "bare_electron_affinity_eV": 3.84}, "film": {"formula": "TiSi", "space_group": "Pnma", "lattice_lengths_A": [6.5, 3.627, 4.988], "face": "(110)", "cells_in_the_ending": 1, "outer_planes_before_relaxing": "Ti, Si₂ at 0.6 Å, Ti at 1.1 Å, Ti at 1.6 Å", "on_the_relaxed_bare_face": "each element's outermost atom lies at a depth of 0.0 Å for Ti and 0.0 Å for Si", "note": "The lattice lengths are the unstrained crystal's, and the bare levels the strained film's.", "bare_work_function_eV": 4.12}, "fit": "3 cells of TiSi(110) on 2 of CdZnTe₂(112), with [1-11] along [11-1], in 112.1 Å² and 176 atoms; the film is strained by +2.9% and −2.2% in the plane and −0.1% along its normal", "values": {"electron_barrier_eV": 0.57, "hole_barrier_eV": 0.96, "work_of_separation_J_per_m2": 0.91, "shortest_distance_across_A": 2.56, "interface_dipole_eV": -0.29}, "standard_errors": {}, "definitions": {"electron_barrier_eV": "The substrate's conduction edge less the Fermi level.", "hole_barrier_eV": "The Fermi level less the substrate's valence edge.", "work_of_separation_J_per_m2": "The energy to part the interface into two relaxed slabs, with the film still strained.", "shortest_distance_across_A": "The shortest distance between an atom of the substrate and one of the film.", "interface_dipole_eV": "How far joining raises the film's levels against the substrate's, from where a common vacuum level puts them."}, "search": ["the learned potential PET-MAD, with D3's dispersion, relaxed 64 placings of 2 pairs of endings, and has a work of separation of 1.08 J/m² for this one", "CdZnTe₂ ends, before relaxing and in one cell of its face, in CdZnTe₂, CdZnTe₂ at 2.3 Å", "TiSi ends, before relaxing and in one cell of its face, in Ti, Si₂ at 0.6 Å, Ti at 1.1 Å, Ti at 1.6 Å", "CdZnTe₂'s indices are on its ordered cell's axes, and its (112) is the (110) face of its parent zincblende"], "other_endings": ["in the same DFT with TiSi ending in Si, Ti at 0.4 Å, Ti at 0.9 Å, Si₂ at 1.4 Å (the cut goes through a plane of Si₂, and leaves it partly filled, with Si), which ranks 0.13 J/m² behind: electron barrier 0.52 eV, hole barrier 1.01 eV, dipole +0.01 eV and work of separation 0.86 J/m², with a bare work function of 4.37 eV for TiSi and Si–Zn nearest across (its joined cell's furthest atom, of Cd, moved 1.44 Å; less sure, for a rearranged joined cell and the start of a reaction or of mixing)"], "bonding": "shortest distance across 2.56 Å (Si–Zn, the film's atom first); contacts within 1.17 times their covalent radii and 0.7 Å of both atoms' shortest: Si–Zn 2.7 per nm² at 2.56–2.70 Å, Si–Cd 2.7 per nm² at 2.68–2.89 Å, Ti–Zn 3.6 per nm² at 2.69–3.14 Å, Ti–Te 6.2 per nm² at 2.71–3.35 Å, Si–Te 2.7 per nm² at 2.80–2.91 Å, Ti–Cd 3.6 per nm² at 2.89–3.06 Å", "structure": {"cell_A": [[0.0, 8.943, 0.0], [-12.531, 0.0, 0.0], [0.0, 0.0, 48.0]], "symbols": "Te Cd Zn Te Te Cd Zn Te Te Cd Zn Te Te Cd Zn Te Te Cd Zn Te Te Cd Zn Te Te Cd Zn Te Te Cd Zn Te Te Cd Zn Te Te Cd Zn Te Te Cd Zn Te Te Cd Zn Te Te Cd Zn Te Te Cd Zn Te Te Cd Zn Te Te Cd Zn Te Te Cd Zn Te Te Cd Zn Te Te Cd Zn Te Te Cd Zn Te Ti Si Si Ti Ti Si Si Ti Ti Si Si Ti Ti Si Si Ti Ti Si Si Ti Ti Si Si Ti Ti Si Si Ti Ti Si Si Ti Ti Si Si Ti Ti Si Si Ti Ti Si Si Ti Ti Si Si Ti Ti Si Si Ti Ti Si Si Ti Ti Si Si Ti Ti Si Si Ti Ti Si Si Ti Ti Si Si Ti Ti Si Si Ti Ti Si Si Ti Ti Si Si Ti Ti Si Si Ti Ti Si Si Ti Ti Si Si Ti", "substrate_atoms": 80, "positions_from_the_learned_potential_A": [[-4.73, 8.49, 7.12], [-3.59, 1.92, 7.93], [-3.58, 6.33, 7.97], [-4.94, 4.25, 7.28], [-1.54, 6.3, 9.56], [-6.18, 8.62, 9.52], [-6.24, 4.15, 9.56], [-1.52, 2.0, 9.76], [-4.7, 4.1, 11.74], [-3.13, 6.42, 11.86], [-3.13, 1.95, 11.86], [-4.7, 8.75, 11.95], [-1.57, 1.9, 14.0], [-6.27, 4.23, 14.09], [-6.27, 8.7, 14.09], [-1.57, 6.56, 14.19], [-4.7, 8.65, 16.24], [-3.13, 2.03, 16.33], [-3.13, 6.5, 16.33], [-4.7, 4.36, 16.42], [-1.57, 6.45, 18.47], [-6.27, 8.78, 18.56], [-6.27, 4.31, 18.56], [-1.57, 2.17, 18.66], [-4.7, 4.26, 20.71], [-3.13, 6.59, 20.8], [-3.13, 2.11, 20.8], [-4.7, 8.92, 20.89], [-1.55, 2.06, 22.92], [-6.25, 4.33, 23.03], [-6.31, 8.87, 23.02], [-1.5, 6.66, 23.05], [-4.85, 8.76, 25.27], [-3.18, 2.05, 25.19], [-3.22, 6.74, 24.97], [-4.6, 4.49, 25.35], [-1.68, 6.61, 27.13], [-5.3, 0.36, 28.1], [-5.54, 4.92, 27.73], [-1.1, 2.05, 27.19], [-11.0, 8.49, 7.12], [-9.85, 1.92, 7.93], [-9.84, 6.33, 7.97], [-11.21, 4.25, 7.28], [-7.8, 6.3, 9.56], [-12.44, 8.62, 9.52], [-12.51, 4.15, 9.56], [-7.78, 2.0, 9.76], [-10.97, 4.1, 11.74], [-9.4, 6.42, 11.86], [-9.4, 1.95, 11.86], [-10.96, 8.75, 11.95], [-7.83, 1.9, 14.0], [0.0, 4.23, 14.09], [0.0, 8.7, 14.09], [-7.83, 6.56, 14.19], [-10.96, 8.65, 16.24], [-9.4, 2.03, 16.33], [-9.4, 6.5, 16.33], [-10.96, 4.36, 16.42], [-7.83, 6.45, 18.47], [0.0, 8.78, 18.56], [0.0, 4.31, 18.56], [-7.83, 2.17, 18.66], [-10.96, 4.26, 20.71], [-9.4, 6.59, 20.8], [-9.4, 2.11, 20.8], [-10.96, 8.92, 20.89], [-7.86, 2.06, 22.96], [-12.4, 4.34, 23.13], [-0.04, 8.84, 22.96], [-7.78, 6.66, 23.15], [-10.85, 8.72, 24.96], [-9.48, 2.22, 25.26], [-9.41, 6.53, 25.21], [-11.04, 4.51, 25.6], [-8.22, 6.51, 27.69], [-12.03, 8.32, 27.38], [-0.04, 4.43, 28.1], [-7.81, 1.98, 27.52], [-6.39, 0.33, 40.88], [-3.88, 1.24, 40.84], [-3.77, 5.23, 40.62], [-5.36, 3.21, 39.99], [-5.93, 6.23, 39.52], [-3.45, 7.24, 39.42], [-7.28, 8.24, 38.85], [-4.85, 0.2, 38.48], [-7.49, 1.72, 38.04], [-5.08, 2.58, 37.58], [-4.72, 6.65, 37.35], [-2.2, 7.61, 36.96], [-6.91, 7.62, 36.42], [-4.35, 8.6, 36.04], [-8.24, 0.73, 35.77], [-5.81, 1.6, 35.37], [-4.28, 6.09, 34.88], [-1.85, 6.96, 34.5], [-5.75, 8.03, 34.2], [-3.18, 0.05, 33.82], [-7.91, 0.08, 33.3], [-5.37, 1.04, 32.92], [-5.03, 5.1, 32.65], [-2.6, 5.94, 32.27], [-5.24, 7.49, 31.8], [-2.81, 8.32, 31.39], [-6.72, 0.46, 30.96], [-4.16, 1.37, 30.74], [-4.66, 4.54, 30.25], [-6.14, 2.5, 29.75], [-5.95, 6.72, 29.45], [-3.46, 7.3, 29.21], [-2.21, 3.31, 40.88], [-12.23, 4.22, 40.84], [-12.12, 8.22, 40.62], [-1.18, 6.19, 39.99], [-1.76, 0.27, 39.52], [-11.8, 1.28, 39.42], [-3.1, 2.28, 38.85], [-0.67, 3.18, 38.48], [-3.31, 4.7, 38.04], [-0.9, 5.56, 37.58], [-0.54, 0.69, 37.35], [-10.55, 1.65, 36.96], [-2.73, 1.66, 36.42], [-0.17, 2.64, 36.04], [-4.06, 3.71, 35.77], [-1.63, 4.58, 35.37], [-0.11, 0.13, 34.88], [-10.21, 1.0, 34.48], [-1.56, 2.05, 34.2], [-11.52, 3.05, 33.83], [-3.72, 3.05, 33.32], [-1.19, 4.0, 32.94], [-0.84, 8.07, 32.63], [-10.98, 0.02, 32.19], [-1.07, 1.5, 31.77], [-11.16, 2.46, 31.41], [-2.51, 3.36, 30.94], [-12.51, 4.46, 30.82], [-0.59, 7.49, 30.14], [-2.11, 5.31, 29.74], [-2.06, 0.62, 29.45], [-12.06, 1.51, 29.34], [-10.56, 6.29, 40.88], [-8.06, 7.2, 40.84], [-7.94, 2.25, 40.62], [-9.54, 0.23, 39.99], [-10.11, 3.25, 39.52], [-7.62, 4.26, 39.42], [-11.46, 5.26, 38.85], [-9.02, 6.17, 38.48], [-11.66, 7.68, 38.04], [-9.26, 8.54, 37.58], [-8.9, 3.67, 37.35], [-6.37, 4.63, 36.96], [-11.09, 4.64, 36.42], [-8.53, 5.62, 36.04], [-12.41, 6.69, 35.77], [-9.99, 7.56, 35.37], [-8.46, 3.11, 34.88], [-6.05, 3.98, 34.49], [-9.9, 5.07, 34.18], [-7.36, 6.03, 33.78], [-12.06, 6.05, 33.29], [-9.53, 7.02, 32.84], [-9.18, 2.13, 32.63], [-6.78, 3.0, 32.22], [-9.42, 4.53, 31.73], [-6.97, 5.42, 31.3], [-10.85, 6.45, 30.84], [-8.34, 7.41, 30.55], [-8.91, 1.57, 30.14], [-10.5, 8.5, 29.62], [-10.41, 3.63, 29.45], [-7.81, 4.28, 29.22]], "relaxed_positions_A": [[-4.73, 8.49, 7.12], [-3.59, 1.92, 7.93], [-3.58, 6.33, 7.97], [-4.94, 4.25, 7.28], [-1.54, 6.3, 9.56], [-6.18, 8.62, 9.52], [-6.24, 4.15, 9.56], [-1.52, 2.0, 9.76], [-4.7, 4.1, 11.74], [-3.13, 6.42, 11.86], [-3.13, 1.95, 11.86], [-4.7, 8.75, 11.95], [-1.57, 1.9, 14.0], [-6.27, 4.23, 14.09], [-6.27, 8.7, 14.09], [-1.57, 6.56, 14.19], [-4.7, 8.65, 16.24], [-3.13, 2.03, 16.33], [-3.13, 6.5, 16.33], [-4.7, 4.36, 16.42], [-1.57, 6.45, 18.47], [-6.27, 8.78, 18.56], [-6.27, 4.31, 18.56], [-1.57, 2.17, 18.66], [-4.7, 4.26, 20.71], [-3.13, 6.59, 20.8], [-3.13, 2.11, 20.8], [-4.7, 8.92, 20.89], [-1.56, 2.06, 22.92], [-6.22, 4.32, 23.07], [-6.31, 8.88, 23.02], [-1.49, 6.66, 23.03], [-4.87, 8.76, 25.25], [-3.2, 2.04, 25.19], [-3.22, 6.76, 24.97], [-4.59, 4.5, 25.38], [-1.7, 6.61, 27.15], [-5.28, 0.31, 28.13], [-5.66, 4.88, 27.73], [-1.05, 2.02, 27.14], [-11.0, 8.49, 7.12], [-9.85, 1.92, 7.93], [-9.84, 6.33, 7.97], [-11.21, 4.25, 7.28], [-7.8, 6.3, 9.56], [-12.44, 8.62, 9.52], [-12.51, 4.15, 9.56], [-7.78, 2.0, 9.76], [-10.97, 4.1, 11.74], [-9.4, 6.42, 11.86], [-9.4, 1.95, 11.86], [-10.96, 8.75, 11.95], [-7.83, 1.9, 14.0], [0.0, 4.23, 14.09], [0.0, 8.7, 14.09], [-7.83, 6.56, 14.19], [-10.96, 8.65, 16.24], [-9.4, 2.03, 16.33], [-9.4, 6.5, 16.33], [-10.96, 4.36, 16.42], [-7.83, 6.45, 18.47], [0.0, 8.78, 18.56], [0.0, 4.31, 18.56], [-7.83, 2.17, 18.66], [-10.96, 4.26, 20.71], [-9.4, 6.59, 20.8], [-9.4, 2.11, 20.8], [-10.96, 8.92, 20.89], [-7.87, 2.07, 22.96], [-12.41, 4.33, 23.14], [-0.04, 8.85, 22.99], [-7.76, 6.65, 23.11], [-10.84, 8.72, 24.99], [-9.48, 2.23, 25.28], [-9.4, 6.52, 25.15], [-11.03, 4.52, 25.58], [-8.27, 6.48, 27.7], [-11.99, 8.24, 27.44], [-0.12, 4.37, 28.15], [-7.79, 1.96, 27.55], [-6.37, 0.3, 40.92], [-3.86, 1.21, 40.88], [-3.75, 5.21, 40.66], [-5.34, 3.18, 40.03], [-5.92, 6.2, 39.56], [-3.43, 7.21, 39.45], [-7.26, 8.21, 38.88], [-4.83, 0.18, 38.52], [-7.47, 1.69, 38.08], [-5.07, 2.55, 37.62], [-4.71, 6.63, 37.39], [-2.18, 7.58, 37.0], [-6.89, 7.59, 36.45], [-4.33, 8.57, 36.08], [-8.22, 0.7, 35.81], [-5.79, 1.57, 35.41], [-4.27, 6.06, 34.92], [-1.84, 6.94, 34.52], [-5.74, 8.02, 34.23], [-3.18, 0.05, 33.84], [-7.9, 0.06, 33.31], [-5.38, 1.04, 32.93], [-5.05, 5.11, 32.68], [-2.62, 5.94, 32.27], [-5.22, 7.5, 31.8], [-2.8, 8.35, 31.41], [-6.72, 0.5, 30.95], [-4.16, 1.4, 30.74], [-4.66, 4.59, 30.27], [-6.1, 2.54, 29.69], [-5.95, 6.77, 29.44], [-3.47, 7.31, 29.25], [-2.19, 3.28, 40.92], [-12.22, 4.19, 40.88], [-12.11, 8.19, 40.66], [-1.17, 6.16, 40.03], [-1.74, 0.24, 39.56], [-11.78, 1.25, 39.45], [-3.09, 2.25, 38.88], [-0.65, 3.16, 38.52], [-3.29, 4.67, 38.08], [-0.89, 5.53, 37.62], [-0.53, 0.66, 37.39], [-10.54, 1.62, 37.0], [-2.72, 1.63, 36.45], [-0.16, 2.61, 36.08], [-4.04, 3.68, 35.81], [-1.62, 4.55, 35.41], [-0.09, 0.1, 34.92], [-10.19, 0.98, 34.51], [-1.56, 2.05, 34.23], [-11.52, 3.05, 33.85], [-3.73, 3.04, 33.33], [-1.2, 3.99, 32.96], [-0.84, 8.08, 32.67], [-10.98, 0.04, 32.22], [-1.05, 1.51, 31.79], [-11.16, 2.47, 31.42], [-2.51, 3.38, 30.95], [-12.52, 4.49, 30.84], [-0.59, 7.5, 30.18], [-2.11, 5.3, 29.73], [-2.03, 0.62, 29.47], [-12.06, 1.52, 29.33], [-10.55, 6.26, 40.92], [-8.04, 7.17, 40.88], [-7.93, 2.23, 40.66], [-9.52, 0.2, 40.03], [-10.09, 3.22, 39.56], [-7.61, 4.23, 39.45], [-11.44, 5.23, 38.88], [-9.01, 6.14, 38.52], [-11.65, 7.65, 38.08], [-9.24, 8.51, 37.62], [-8.88, 3.65, 37.39], [-6.36, 4.6, 37.0], [-11.07, 4.61, 36.45], [-8.51, 5.59, 36.08], [-12.4, 6.66, 35.81], [-9.97, 7.53, 35.41], [-8.45, 3.08, 34.92], [-6.03, 3.96, 34.51], [-9.9, 5.05, 34.2], [-7.36, 6.02, 33.79], [-12.07, 6.03, 33.3], [-9.54, 7.01, 32.87], [-9.2, 2.13, 32.65], [-6.78, 3.02, 32.19], [-9.41, 4.53, 31.74], [-6.97, 5.44, 31.31], [-10.85, 6.46, 30.86], [-8.34, 7.43, 30.57], [-8.95, 1.59, 30.14], [-10.49, 8.51, 29.64], [-10.44, 3.64, 29.47], [-7.84, 4.31, 29.26]], "largest_force_eV_per_A": 0.028}, "notes_on_the_results": {"warnings": ["The joined cell has rearranged, moving an atom of Cd in CdZnTe₂ by 1.2 Å, and another search could end elsewhere."]}, "run_times": ["structure search with the learned potential PET-MAD and D3 (176 atoms): 684 s on 16 vCPUs (Intel Xeon).", "r²SCAN+rVV10 potentials and edges of a bulk crystal in our DFT code (4 atoms): 5 s on 16 vCPUs (AMD EPYC).", "HSE06 band edges of a bulk crystal in our DFT code (4 atoms): 8 s on 16 vCPUs (AMD EPYC).", "r²SCAN+rVV10 relaxation of a slab in our DFT code, 5 runs (80 to 176 atoms): 61 to 1,219 s each on 16 vCPUs (Intel Xeon).", "r²SCAN+rVV10 single point of a slab in our DFT code, 2 runs (176 atoms): 306 to 566 s each on 60 vCPUs (AMD EPYC, Intel Xeon).", "r²SCAN+rVV10 single point of a slab in our DFT code, 3 runs (80 to 96 atoms): 101 to 329 s each on 16 vCPUs (Intel Xeon)."]}